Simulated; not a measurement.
{"formula": "InHf2(PO4)3", "space_group": "R-3c", "property": "elastic stiffness", "method": {"name": "r²SCAN, from the stresses under strains of about 1% with the atoms relaxed, at 0 K", "program": "dft", "known_error": "In our tests of r²SCAN on semiconductors and insulators without moments, the bulk modulus was typically 6% from the measured one (167 crystals), and the shear modulus 4%, mostly too high (57)."}, "notes": ["The constants are the independent ones, in Voigt's notation, with x along a and y in the plane of a and b.", "The first three moduli are a polycrystal's, as Hill's means of Reuss's and Voigt's bounds, and they give the sound speeds and the Debye temperature. The hydrostatic bulk modulus is a single crystal's, in the limit of zero pressure. The minimum conductivity is Cahill's estimate of what vibrations alone would carry in the same solid fully disordered, at high temperature, and isn't the crystal's.", "An elastically stable crystal can still have unstable vibrations.", "The values leave out spin–orbit coupling.", "The remaining notes are on the crystal's structure and ground state.", "The gap in r²SCAN is typically 20 to 30% too narrow, by our tests."], "values": {"bulk_modulus_GPa": 131, "shear_modulus_GPa": 54.2, "young_modulus_GPa": 143, "poisson_ratio": 0.32, "elastically_stable": true, "elastic_constants_GPa": {"C11": 181, "C12": 90.2, "C13": 110, "C33": 200, "C44": 80.6, "C14": -14.5}, "density_g_per_cm3": 4.75, "hydrostatic_bulk_modulus_GPa": 130, "bulk_modulus_bounds_GPa": [130, 131], "shear_modulus_bounds_GPa": [50.3, 58.1], "universal_anisotropy_index": 0.78, "bulk_over_shear_modulus": 2.41, "young_moduli_along_x_y_z_GPa": [109, 109, 110], "linear_compressibilities_along_x_y_z_per_TPa": [2.99, 2.99, 1.71], "longitudinal_sound_speed_km_per_s": 6.53, "transverse_sound_speed_km_per_s": 3.38, "mean_sound_speed_km_per_s": 3.78, "debye_temperature_K": 460, "minimum_lattice_thermal_conductivity_W_per_m_K": 1.2}, "structure": {"cell": {"a": 8.69, "c": 24.248}, "sites": [["In", "6b", 0, 0, 0], ["Hf", "12c", 0, 0, 0.1508], ["P", "18e", 0.2855, 0, 0.25], ["O", "36f", 0.0262, 0.2, 0.9014], ["O", "36f", 0.0508, 0.2125, 0.2001]], "relaxed_in": "r²SCAN", "starting_structure": "a guess, made by putting other elements into another crystal's structure, and relaxing or resizing it with learned potentials"}, "ground_state": {"method": "r²SCAN", "program": "dft", "energy_above_hull_meV_per_atom": 0, "magnetic_order": "none"}, "run_times": {"this_property": ["r²SCAN relaxation in a fixed cell for the elastic constants, 5 runs (36 atoms, 50 k-points): from 11 s (1 step) to 39 s (5 steps) on 16 vCPUs (AMD EPYC), summing to 2.6 min."]}}